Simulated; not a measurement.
{"series": "Paramagnetic pairs with Al on a site of In in bixbyite In₂O₃, at the charge 0", "what_changes": "its partner (a small v is a vacancy)", "about": "These values are gathered from the members' own records, and the series may have further members that aren't given here. A pair of members is compared in the methods that have both. The methods disagree on it if two put it in opposite orders, each by more than any stated margin, and it's otherwise too close to tell if one is within that margin. Signs are counted likewise. A percentage is null where the mean size is within the margin. Agreement between methods doesn't show that they're right.", "quantities": [{"quantity": "the principal hyperfine coupling of ¹¹⁵In, for the shell and along the axis where it's largest in HSE06, in MHz", "methods_and_checks": ["These are calculated by DFT in VASP, in HSE06, a dielectric-dependent PBE0, r²SCAN and PBEsol, all at HSE06's static structure, with no spin–orbit coupling. Even in the hybrids, a small isotropic part can be off by tens of per cent or more for that reason, as each record's tests on radicals show. Each cell has one k-point. For the same spin density a coupling goes as 1/S. Against measured couplings, HSE06's median error in size was 7% for nuclei other than transition-metal guests' own, which passed our check, and 39% for those, which missed it: d³ and d⁵ ions were too small, and the d⁷ and d⁸ ions of Co, Ni and Cu too large."], "members": [{"member": "Mg_In, S = 1/2", "note": "on site 1 of In's 2 kinds (6 O at a mean 2.18 Å in the crystal) and site 2 of In's 2 kinds (6 O at a mean 2.19 Å in the crystal); perhaps not the lowest state", "HSE06": -109.0, "DD-PBE0": -108.0, "r²SCAN": -114.0, "PBEsol": -98.3}, {"member": "N_O, S = 1/2", "note": "on site 1 of In's 2 kinds (6 O at a mean 2.18 Å in the crystal)", "HSE06": -205.0, "DD-PBE0": -201.0, "r²SCAN": -210.0, "PBEsol": -206.0}, {"member": "Zn_In, S = 1/2", "note": "on site 1 of In's 2 kinds (6 O at a mean 2.18 Å in the crystal) and site 2 of In's 2 kinds (6 O at a mean 2.19 Å in the crystal); perhaps not the lowest state", "HSE06": -101.0, "DD-PBE0": -100.0, "r²SCAN": -105.0, "PBEsol": -97.1}], "agreement": {"margin": 1.0, "all methods": {"on_each_member's_sign": {"agree": 3, "disagree": 0}, "on_each_pair's_order": {"agree": 3, "disagree": 0}}, "DD-PBE0 against HSE06": {"on_each_member's_sign": {"agree": 3, "disagree": 0}, "on_each_pair's_order": {"agree": 3, "disagree": 0}, "mean_difference": 2.0, "mean_absolute_difference_as_percent_of_the_mean_size": 1.4, "mean_absolute_difference_in_changes_between_members_as_percent_of_their_mean_size": 2.9}, "r²SCAN against HSE06": {"on_each_member's_sign": {"agree": 3, "disagree": 0}, "on_each_pair's_order": {"agree": 3, "disagree": 0}, "mean_difference": -4.67, "mean_absolute_difference_as_percent_of_the_mean_size": 3.4, "mean_absolute_difference_in_changes_between_members_as_percent_of_their_mean_size": 1.0}, "PBEsol against HSE06": {"on_each_member's_sign": {"agree": 3, "disagree": 0}, "on_each_pair's_order": {"agree": 3, "disagree": 0}, "mean_difference": 4.53, "mean_absolute_difference_as_percent_of_the_mean_size": 3.8, "mean_absolute_difference_in_changes_between_members_as_percent_of_their_mean_size": 11.3}}}, {"quantity": "the principal hyperfine coupling of ¹⁷O, for the shell and along the axis where it's largest in HSE06, in MHz", "methods_and_checks": ["These are calculated by DFT in VASP, in HSE06, a dielectric-dependent PBE0, r²SCAN and PBEsol, all at HSE06's static structure, with no spin–orbit coupling. Even in the hybrids, a small isotropic part can be off by tens of per cent or more for that reason, as each record's tests on radicals show. Each cell has one k-point. For the same spin density a coupling goes as 1/S. Against measured couplings, HSE06's median error in size was 7% for nuclei other than transition-metal guests' own, which passed our check, and 39% for those, which missed it: d³ and d⁵ ions were too small, and the d⁷ and d⁸ ions of Co, Ni and Cu too large."], "members": [{"member": "Mg_In, S = 1/2", "note": "on site 1 of In's 2 kinds (6 O at a mean 2.18 Å in the crystal) and site 2 of In's 2 kinds (6 O at a mean 2.19 Å in the crystal); perhaps not the lowest state", "HSE06": -280.0, "DD-PBE0": -275.0, "r²SCAN": -287.0, "PBEsol": -183.0}, {"member": "N_O, S = 1/2", "note": "on site 1 of In's 2 kinds (6 O at a mean 2.18 Å in the crystal)", "HSE06": -43.3, "DD-PBE0": -43.1, "r²SCAN": -46.1, "PBEsol": -42.0}, {"member": "Zn_In, S = 1/2", "note": "on site 1 of In's 2 kinds (6 O at a mean 2.18 Å in the crystal) and site 2 of In's 2 kinds (6 O at a mean 2.19 Å in the crystal); perhaps not the lowest state", "HSE06": -291.0, "DD-PBE0": -287.0, "r²SCAN": -302.0, "PBEsol": -192.0}], "agreement": {"margin": 1.0, "all methods": {"on_each_member's_sign": {"agree": 3, "disagree": 0}, "on_each_pair's_order": {"agree": 3, "disagree": 0}}, "DD-PBE0 against HSE06": {"on_each_member's_sign": {"agree": 3, "disagree": 0}, "on_each_pair's_order": {"agree": 3, "disagree": 0}, "mean_difference": 3.07, "mean_absolute_difference_as_percent_of_the_mean_size": 1.5, "mean_absolute_difference_in_changes_between_members_as_percent_of_their_mean_size": 1.9}, "r²SCAN against HSE06": {"on_each_member's_sign": {"agree": 3, "disagree": 0}, "on_each_pair's_order": {"agree": 3, "disagree": 0}, "mean_difference": -6.93, "mean_absolute_difference_as_percent_of_the_mean_size": 3.4, "mean_absolute_difference_in_changes_between_members_as_percent_of_their_mean_size": 3.3}, "PBEsol against HSE06": {"on_each_member's_sign": {"agree": 3, "disagree": 0}, "on_each_pair's_order": {"agree": 3, "disagree": 0}, "mean_difference": 65.8, "mean_absolute_difference_as_percent_of_the_mean_size": 32.1, "mean_absolute_difference_in_changes_between_members_as_percent_of_their_mean_size": 39.4}}}]}